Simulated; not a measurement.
{"series": "Thermal ALD on HfSi(210) with SiCl4 and then H2", "what_changes": "the metal's precursor", "about": "These values are gathered from the members' own records, and the series may have further members that aren't given here. A pair of members is compared in the methods that have both. The methods disagree on it if two put it in opposite orders, each by more than any stated margin, and it's otherwise too close to tell if one is within that margin. Signs are counted likewise. A percentage is null where the mean size is within the margin. Agreement between methods doesn't show that they're right.", "quantities": [{"quantity": "the lowest temperature at which the film grows, limited or not, in K", "methods_and_checks": ["Our own mean-field simulations of thermal ALD on one face of the film, every 25 °C from 50 to 650 °C, with rate constants from plane-wave DFT: rev-vdW-DF2's structures and vibrations, and each functional's single points. Doses are 10 Pa of the precursor for 2 s and 100 Pa of each co-reactant for 10 s. optB88-vdW is close kin to rev-vdW-DF2, and RPBE has no dispersion, which can give a molecule a false barrier to landing. The model has only the film's own surface and buries free carbon only where a quantity says so, so it can miss the decomposition that ends a real window. It assumes that by-products never return, so that an uphill cycle can run, that a dose of Si or B limits itself, and that just one layer of a compound film can react in a cycle, and mixes freely. It also assumes that H and a co-reactant's own species don't crowd the precursor's, though in DFT's layers they do. Many windows rest on that, so a note gives rev-vdW-DF2's value with shared crowding where it differs. Each cycle has its own list of steps, whose choice can change a carbon-bearing precursor's growth hundreds of times, and decide whether there is any. A full layer can jam, since a step's products need their whole size in it, which can give a false lack of growth. Growth can be very sensitive to those sizes: making one residue 7% smaller cut one cycle's a hundredfold, and giving fragments that differ only in H their own sizes, in place of one, moved some onsets by over 200 K, in several functionals alike. Growth counts as the film's where it's near its composition, the precursor doesn't go on depositing with its residues, and no one foreign solid stays favoured, with over one atom a nm² of its foreign elements on the face, through all the doses (in unlimited growth, the precursor's) of the last cycle, or of most of the last ones where they swing. One usually is after some dose, so a real film may be impure. Growth doesn't count as self-limited where a longer dose of the precursor, or of a co-reactant with Al or Zn, was found to raise the deposit steeply, to several layers. All four functionals put every checked deposition from a halide, a carbonyl or RuO4 too far uphill, by about half of its enthalpy's mean size, so a lack of growth, or etching, may be false even where they agree. This model missed our pass mark against published processes (70% of each outcome right, and temperatures within 50 K, better than guessing their median and 75% in order). So did an earlier version, whose cases guided its changes. It ran at its own doses, on flat faces, and is fitted to no case, but wasn't built blind to any. Growth counted, self-limited or not, at any temperature that the paper tried, unless one foreign solid stayed favoured. The figures are rev-vdW-DF2's. Its new cases are too few for a pass. Of 6 processes that grew the metal, it grew it in 3, but all of those are just old cases with one more dose. In 6 that grew an oxide or a nitride, it grew no metal, but nothing else either. For 7 precursors, its temperatures of decomposition were a mean 219 K from the published ones (42% of the absolute temperature; +162 K with its sign), or 120 K (23%; +40 K) if their carbon can become graphite, against 85 K for guessing their median. Many of the published ones are only upper bounds, and one is disputed. On the old cases, which are no test of the changes, it grew the metal in 19 of the 24 that did (RPBE in 4, and rev-vdW-DF2 in 2 if every adsorbate crowds every other), and wrongly in 3 of the 11 that didn't. It was off by 78 K (16%; +58 K) in 18 lowest reported temperatures of growth, against 47 K for guessing, and by 267 K (50%; +255 K) in 8 of decomposition, or 126 K (24%; +37 K) with graphite, against 86 K. Temperatures outside 50 to 650 °C count as those ends, and without graphite 9 of the 15 precursors didn't decompose below 650 °C. Most of the processes that grew the metal burn the ligands of Ru, Rh or Ir, and none confirms the model's growth from a chloride, or of a silicide or an aluminide. The model also missed our pass mark on published processes for Co, Cu, Ni, Pt, W and four nitrides, with no silicide or aluminide among them. They were listed beforehand, but the model was then changed after runs on closely related cycles, and a few weren't calculated. In rev-vdW-DF2 it grew the metal in 13 of 15 that did (7 if every adsorbate crowds every other, and 4 in RPBE), though two of those were only a Cu precursor's own decomposition. The count stayed at 13 until more of nitrogen's steps were added, which made it 14, but that came after these results had been seen, so the gain is no test. It grew the metal in just 2 of 12 more that had been set aside as poorer tests. It grew a conducting nitride in 2 of 10 that did, and only from 450 °C. Of 28 that gave an oxide, another nitride or nothing, it wrongly grew the conductor in 11 (4 with that crowding), and nothing in 14. With O₂ or O₃ as the only co-reactant, all 12 processes of Co, Cu, Ni and W really gave oxides, but it gave the metal in 7. It was off by a mean 122 K (23% of the absolute temperature; +89 K with its sign) in 11 lowest reported temperatures of growth, most of all on the nitrides, against 79 K for guessing their median. In 11 temperatures of decomposition, many only bounds and none on Cu or Ni, it was off by 264 K (51%; +264 K), or 135 K (26%; +84 K) with graphite, against 66 K. Those figures count as 650 °C the 2 that didn't grow below that, and the 7 that didn't decompose (1 with graphite)."], "members": [{"member": "Hf(CH3)2Cp2", "note": "None up to 923 K in r²SCAN+rVV10 and RPBE. The cycles already deposit from 723 K in rev-vdW-DF2 (solid HfC), 823 K in r²SCAN+rVV10 (solid HfC) and 673 K in optB88-vdW (solid HfC), and only the favouring of that solid keeps this from counting. How much of it would form wasn't calculated. At 575 °C in rev-vdW-DF2; 525 to 575 °C in optB88-vdW the deposit's ratio of Si to Hf is over an eighth off 1, so some or all of it is another silicide or the metal, though it counts as HfSi. The precursor's carbon has no sink in the model's main runs, so any that stays shuts the face, and limits the growth by assumption. A lack of deposition by the precursor alone, or a window's upper end, is therefore no sign that it's stable. In the other limit, if its carbon can also become graphite with no barrier, which may be too easy, the precursor alone first goes on depositing at 575 °C in rev-vdW-DF2. Only bare C atoms and chains become graphite, so any other fragments can jam the face, and delay that by over 100 K. In rev-vdW-DF2 at 400 °C a dose converts or removes nearly all of the main solid in the one layer within reach, so with a deeper reach it might go on.", "rev-vdW-DF2": 848.0, "optB88-vdW": 798.0}, {"member": "Hf(CH3O)(MeCp)2(CH3)", "note": "None up to 923 K in rev-vdW-DF2, r²SCAN+rVV10, optB88-vdW and RPBE. The precursor's carbon has no sink in the model's main runs, so any that stays shuts the face, and limits the growth by assumption. A lack of deposition by the precursor alone, or a window's upper end, is therefore no sign that it's stable. In the other limit, if its carbon can also become graphite with no barrier, which may be too easy, the precursor alone first goes on depositing at 650 °C in rev-vdW-DF2. Only bare C atoms and chains become graphite, so any other fragments can jam the face, and delay that by over 100 K. "}, {"member": "Hf(N(CH3)2)3Cp", "note": "None up to 923 K in RPBE. The cycles already deposit from 748 K in rev-vdW-DF2 (solid HfC), 848 K in r²SCAN+rVV10 (solid HfC) and 698 K in optB88-vdW (solid HfC), and only the favouring of that solid keeps this from counting. How much of it would form wasn't calculated. At 575 °C in rev-vdW-DF2; 550 to 575 °C in optB88-vdW the deposit's ratio of Si to Hf is over an eighth off 1, so some or all of it is another silicide or the metal, though it counts as HfSi. The precursor's carbon has no sink in the model's main runs, so any that stays shuts the face, and limits the growth by assumption. A lack of deposition by the precursor alone, or a window's upper end, is therefore no sign that it's stable. In the other limit, if its carbon can also become graphite with no barrier, which may be too easy, the precursor alone first goes on depositing at 575 °C in rev-vdW-DF2. Only bare C atoms and chains become graphite, so any other fragments can jam the face, and delay that by over 100 K. In rev-vdW-DF2 at 400 °C a dose converts or removes nearly all of the main solid in the one layer within reach, so with a deeper reach it might go on.", "rev-vdW-DF2": 823.0, "r²SCAN+rVV10": 923.0, "optB88-vdW": 823.0}, {"member": "Hf(N(CH3)2)4", "note": "None up to 923 K in optB88-vdW and RPBE. With shared crowding, none. The cycles already deposit from 723 K in rev-vdW-DF2 (solid HfN) and 723 K in r²SCAN+rVV10 (solid HfN), and only the favouring of that solid keeps this from counting. How much of it would form wasn't calculated. At 550 to 600 °C in rev-vdW-DF2; 625 to 650 °C in r²SCAN+rVV10 the deposit's ratio of Si to Hf is over an eighth off 1, so some or all of it is another silicide or the metal, though it counts as HfSi. Any metal from the precursor by itself grows at this compound face's rates, though it would soon cover the face, so such growth may be false. The precursor's carbon has no sink in the model's main runs, so any that stays shuts the face, and limits the growth by assumption. A lack of deposition by the precursor alone, or a window's upper end, is therefore no sign that it's stable. In the other limit, if its carbon can also become graphite with no barrier, which may be too easy, the precursor alone first goes on depositing at 250 °C in rev-vdW-DF2. Only bare C atoms and chains become graphite, so any other fragments can jam the face, and delay that by over 100 K. Growth counts as self-limited at 475 to 600 °C in optB88-vdW, though it's unlimited at a lower temperature. Only thresholds tell the two apart, so it may still rise in step with the dose. Near or below the simulated amounts of N*, DFT's layers rebuild the face or react, so their saturation is unsure, and a real face may go on reacting.", "rev-vdW-DF2": 823.0, "r²SCAN+rVV10": 898.0}, {"member": "HfBr4", "note": "None up to 923 K in optB88-vdW and RPBE. With shared crowding, 798 K. ", "rev-vdW-DF2": 773.0, "r²SCAN+rVV10": 873.0}, {"member": "HfCl4", "note": "None up to 923 K in rev-vdW-DF2, r²SCAN+rVV10, optB88-vdW and RPBE. "}, {"member": "HfCp2Cl2", "note": "None up to 923 K in rev-vdW-DF2, r²SCAN+rVV10, optB88-vdW and RPBE. With shared crowding, 898 K. The precursor's carbon has no sink in the model's main runs, so any that stays shuts the face, and limits the growth by assumption. A lack of deposition by the precursor alone, or a window's upper end, is therefore no sign that it's stable. In the other limit, if its carbon can also become graphite with no barrier, which may be too easy, the precursor alone first goes on depositing at 575 °C in rev-vdW-DF2. Only bare C atoms and chains become graphite, so any other fragments can jam the face, and delay that by over 100 K. "}, {"member": "HfCpCl3", "note": "None up to 923 K in rev-vdW-DF2, optB88-vdW and RPBE. At 575 °C in r²SCAN+rVV10 the deposit's ratio of Si to Hf is over an eighth off 1, so some or all of it is another silicide or the metal, though it counts as HfSi. The precursor's carbon has no sink in the model's main runs, so any that stays shuts the face, and limits the growth by assumption. A lack of deposition by the precursor alone, or a window's upper end, is therefore no sign that it's stable. In the other limit, if its carbon can also become graphite with no barrier, which may be too easy, the precursor alone first goes on depositing at 575 °C in rev-vdW-DF2. Only bare C atoms and chains become graphite, so any other fragments can jam the face, and delay that by over 100 K. ", "r²SCAN+rVV10": 848.0}, {"member": "HfF4", "note": "None up to 923 K in rev-vdW-DF2, r²SCAN+rVV10, optB88-vdW and RPBE. In rev-vdW-DF2 HfF4's dose is over 10,000 times its vapour pressure at 50 to 225 °C, so it would probably just condense there. The model doesn't let it, so any growth there may be false."}, {"member": "HfI4", "note": "With shared crowding, 798 K. At 525 to 575 °C in rev-vdW-DF2; 525 to 575 °C in optB88-vdW; 650 °C in RPBE the deposit's ratio of Si to Hf is over an eighth off 1, so some or all of it is another silicide or the metal, though it counts as HfSi. Whether the film grows up to 400 °C in rev-vdW-DF2 is reversed if a metal atom can join or leave the film with one halogen, as at a kink. In rev-vdW-DF2 at 400 °C a dose converts or removes nearly all of the main solid in the one layer within reach, so with a deeper reach it might go on.", "rev-vdW-DF2": 723.0, "r²SCAN+rVV10": 798.0, "optB88-vdW": 748.0, "RPBE": 773.0}], "agreement": {"margin": 25.0, "all methods but RPBE": {"on_each_member's_sign": {"agree": 5, "disagree": 0}, "on_each_pair's_order": {"agree": 5, "disagree": 0, "too_close_to_tell": 3}}, "all methods": {"on_each_member's_sign": {"agree": 5, "disagree": 0}, "on_each_pair's_order": {"agree": 5, "disagree": 0, "too_close_to_tell": 3}}, "r²SCAN+rVV10 against rev-vdW-DF2": {"on_each_member's_sign": {"agree": 4, "disagree": 0}, "on_each_pair's_order": {"agree": 4, "disagree": 0, "too_close_to_tell": 2}, "mean_difference": 87.5, "mean_absolute_difference_as_percent_of_the_mean_size": 11.1, "mean_absolute_difference_in_changes_between_members_as_percent_of_their_mean_size": 28.6}, "optB88-vdW against rev-vdW-DF2": {"on_each_member's_sign": {"agree": 3, "disagree": 0}, "on_each_pair's_order": {"agree": 2, "disagree": 0, "too_close_to_tell": 1}, "mean_difference": -8.33, "mean_absolute_difference_as_percent_of_the_mean_size": 3.1, "mean_absolute_difference_in_changes_between_members_as_percent_of_their_mean_size": 60.0}}}, {"quantity": "the lowest temperature at which one dose of the precursor by itself leaves a C atom a nm² in broken ligands, in K", "methods_and_checks": ["Our own mean-field simulations of thermal ALD on one face of the film, every 25 °C from 50 to 650 °C, with rate constants from plane-wave DFT: rev-vdW-DF2's structures and vibrations, and each functional's single points. Doses are 10 Pa of the precursor for 2 s and 100 Pa of each co-reactant for 10 s. optB88-vdW is close kin to rev-vdW-DF2, and RPBE has no dispersion, which can give a molecule a false barrier to landing. The model has only the film's own surface and buries free carbon only where a quantity says so, so it can miss the decomposition that ends a real window. It assumes that by-products never return, so that an uphill cycle can run, that a dose of Si or B limits itself, and that just one layer of a compound film can react in a cycle, and mixes freely. It also assumes that H and a co-reactant's own species don't crowd the precursor's, though in DFT's layers they do. Many windows rest on that, so a note gives rev-vdW-DF2's value with shared crowding where it differs. Each cycle has its own list of steps, whose choice can change a carbon-bearing precursor's growth hundreds of times, and decide whether there is any. A full layer can jam, since a step's products need their whole size in it, which can give a false lack of growth. Growth can be very sensitive to those sizes: making one residue 7% smaller cut one cycle's a hundredfold, and giving fragments that differ only in H their own sizes, in place of one, moved some onsets by over 200 K, in several functionals alike. Growth counts as the film's where it's near its composition, the precursor doesn't go on depositing with its residues, and no one foreign solid stays favoured, with over one atom a nm² of its foreign elements on the face, through all the doses (in unlimited growth, the precursor's) of the last cycle, or of most of the last ones where they swing. One usually is after some dose, so a real film may be impure. Growth doesn't count as self-limited where a longer dose of the precursor, or of a co-reactant with Al or Zn, was found to raise the deposit steeply, to several layers. All four functionals put every checked deposition from a halide, a carbonyl or RuO4 too far uphill, by about half of its enthalpy's mean size, so a lack of growth, or etching, may be false even where they agree. This model missed our pass mark against published processes (70% of each outcome right, and temperatures within 50 K, better than guessing their median and 75% in order). So did an earlier version, whose cases guided its changes. It ran at its own doses, on flat faces, and is fitted to no case, but wasn't built blind to any. Growth counted, self-limited or not, at any temperature that the paper tried, unless one foreign solid stayed favoured. The figures are rev-vdW-DF2's. Its new cases are too few for a pass. Of 6 processes that grew the metal, it grew it in 3, but all of those are just old cases with one more dose. In 6 that grew an oxide or a nitride, it grew no metal, but nothing else either. For 7 precursors, its temperatures of decomposition were a mean 219 K from the published ones (42% of the absolute temperature; +162 K with its sign), or 120 K (23%; +40 K) if their carbon can become graphite, against 85 K for guessing their median. Many of the published ones are only upper bounds, and one is disputed. On the old cases, which are no test of the changes, it grew the metal in 19 of the 24 that did (RPBE in 4, and rev-vdW-DF2 in 2 if every adsorbate crowds every other), and wrongly in 3 of the 11 that didn't. It was off by 78 K (16%; +58 K) in 18 lowest reported temperatures of growth, against 47 K for guessing, and by 267 K (50%; +255 K) in 8 of decomposition, or 126 K (24%; +37 K) with graphite, against 86 K. Temperatures outside 50 to 650 °C count as those ends, and without graphite 9 of the 15 precursors didn't decompose below 650 °C. Most of the processes that grew the metal burn the ligands of Ru, Rh or Ir, and none confirms the model's growth from a chloride, or of a silicide or an aluminide. The model also missed our pass mark on published processes for Co, Cu, Ni, Pt, W and four nitrides, with no silicide or aluminide among them. They were listed beforehand, but the model was then changed after runs on closely related cycles, and a few weren't calculated. In rev-vdW-DF2 it grew the metal in 13 of 15 that did (7 if every adsorbate crowds every other, and 4 in RPBE), though two of those were only a Cu precursor's own decomposition. The count stayed at 13 until more of nitrogen's steps were added, which made it 14, but that came after these results had been seen, so the gain is no test. It grew the metal in just 2 of 12 more that had been set aside as poorer tests. It grew a conducting nitride in 2 of 10 that did, and only from 450 °C. Of 28 that gave an oxide, another nitride or nothing, it wrongly grew the conductor in 11 (4 with that crowding), and nothing in 14. With O₂ or O₃ as the only co-reactant, all 12 processes of Co, Cu, Ni and W really gave oxides, but it gave the metal in 7. It was off by a mean 122 K (23% of the absolute temperature; +89 K with its sign) in 11 lowest reported temperatures of growth, most of all on the nitrides, against 79 K for guessing their median. In 11 temperatures of decomposition, many only bounds and none on Cu or Ni, it was off by 264 K (51%; +264 K), or 135 K (26%; +84 K) with graphite, against 66 K. Those figures count as 650 °C the 2 that didn't grow below that, and the 7 that didn't decompose (1 with graphite)."], "members": [{"member": "Hf(CH3)2Cp2", "note": "None up to 923 K in RPBE. Perhaps lower in optB88-vdW. With shared crowding, 373 K. The precursor's carbon has no sink in the model's main runs, so any that stays shuts the face, and limits the growth by assumption. A lack of deposition by the precursor alone, or a window's upper end, is therefore no sign that it's stable. In the other limit, if its carbon can also become graphite with no barrier, which may be too easy, the precursor alone first goes on depositing at 575 °C in rev-vdW-DF2. Only bare C atoms and chains become graphite, so any other fragments can jam the face, and delay that by over 100 K."}, {"member": "Hf(CH3O)(MeCp)2(CH3)", "note": "None up to 923 K in RPBE. Perhaps lower in rev-vdW-DF2. With shared crowding, 373 K. The precursor's carbon has no sink in the model's main runs, so any that stays shuts the face, and limits the growth by assumption. A lack of deposition by the precursor alone, or a window's upper end, is therefore no sign that it's stable. In the other limit, if its carbon can also become graphite with no barrier, which may be too easy, the precursor alone first goes on depositing at 650 °C in rev-vdW-DF2. Only bare C atoms and chains become graphite, so any other fragments can jam the face, and delay that by over 100 K.", "optB88-vdW": 373.0}, {"member": "Hf(N(CH3)2)3Cp", "note": "None up to 923 K in RPBE. Perhaps lower in rev-vdW-DF2. The precursor's carbon has no sink in the model's main runs, so any that stays shuts the face, and limits the growth by assumption. A lack of deposition by the precursor alone, or a window's upper end, is therefore no sign that it's stable. In the other limit, if its carbon can also become graphite with no barrier, which may be too easy, the precursor alone first goes on depositing at 575 °C in rev-vdW-DF2. Only bare C atoms and chains become graphite, so any other fragments can jam the face, and delay that by over 100 K.", "r²SCAN+rVV10": 423.0}, {"member": "Hf(N(CH3)2)4", "note": "None up to 923 K in RPBE. Perhaps lower in rev-vdW-DF2, r²SCAN+rVV10 and optB88-vdW. With shared crowding, 473 K. Any metal from the precursor by itself grows at this compound face's rates, though it would soon cover the face, so such growth may be false. The precursor's carbon has no sink in the model's main runs, so any that stays shuts the face, and limits the growth by assumption. A lack of deposition by the precursor alone, or a window's upper end, is therefore no sign that it's stable. In the other limit, if its carbon can also become graphite with no barrier, which may be too easy, the precursor alone first goes on depositing at 250 °C in rev-vdW-DF2. Only bare C atoms and chains become graphite, so any other fragments can jam the face, and delay that by over 100 K. Near or below the simulated amounts of N*, DFT's layers rebuild the face or react, so their saturation is unsure, and a real face may go on reacting."}, {"member": "HfCp2Cl2", "note": "Perhaps lower in r²SCAN+rVV10 and optB88-vdW. With shared crowding, 373 K. The precursor's carbon has no sink in the model's main runs, so any that stays shuts the face, and limits the growth by assumption. A lack of deposition by the precursor alone, or a window's upper end, is therefore no sign that it's stable. In the other limit, if its carbon can also become graphite with no barrier, which may be too easy, the precursor alone first goes on depositing at 575 °C in rev-vdW-DF2. Only bare C atoms and chains become graphite, so any other fragments can jam the face, and delay that by over 100 K.", "RPBE": 723.0}, {"member": "HfCpCl3", "note": "None up to 923 K in RPBE. Perhaps lower in rev-vdW-DF2, r²SCAN+rVV10 and optB88-vdW. The precursor's carbon has no sink in the model's main runs, so any that stays shuts the face, and limits the growth by assumption. A lack of deposition by the precursor alone, or a window's upper end, is therefore no sign that it's stable. In the other limit, if its carbon can also become graphite with no barrier, which may be too easy, the precursor alone first goes on depositing at 575 °C in rev-vdW-DF2. Only bare C atoms and chains become graphite, so any other fragments can jam the face, and delay that by over 100 K."}]}, {"quantity": "the lowest temperature at which the precursor by itself goes on depositing if its carbon can also become graphite with no barrier, in K", "methods_and_checks": ["Our own mean-field simulations of thermal ALD on one face of the film, every 25 °C from 50 to 650 °C, with rate constants from plane-wave DFT: rev-vdW-DF2's structures and vibrations, and each functional's single points. Doses are 10 Pa of the precursor for 2 s and 100 Pa of each co-reactant for 10 s. optB88-vdW is close kin to rev-vdW-DF2, and RPBE has no dispersion, which can give a molecule a false barrier to landing. The model has only the film's own surface and buries free carbon only where a quantity says so, so it can miss the decomposition that ends a real window. It assumes that by-products never return, so that an uphill cycle can run, that a dose of Si or B limits itself, and that just one layer of a compound film can react in a cycle, and mixes freely. It also assumes that H and a co-reactant's own species don't crowd the precursor's, though in DFT's layers they do. Many windows rest on that, so a note gives rev-vdW-DF2's value with shared crowding where it differs. Each cycle has its own list of steps, whose choice can change a carbon-bearing precursor's growth hundreds of times, and decide whether there is any. A full layer can jam, since a step's products need their whole size in it, which can give a false lack of growth. Growth can be very sensitive to those sizes: making one residue 7% smaller cut one cycle's a hundredfold, and giving fragments that differ only in H their own sizes, in place of one, moved some onsets by over 200 K, in several functionals alike. Growth counts as the film's where it's near its composition, the precursor doesn't go on depositing with its residues, and no one foreign solid stays favoured, with over one atom a nm² of its foreign elements on the face, through all the doses (in unlimited growth, the precursor's) of the last cycle, or of most of the last ones where they swing. One usually is after some dose, so a real film may be impure. Growth doesn't count as self-limited where a longer dose of the precursor, or of a co-reactant with Al or Zn, was found to raise the deposit steeply, to several layers. All four functionals put every checked deposition from a halide, a carbonyl or RuO4 too far uphill, by about half of its enthalpy's mean size, so a lack of growth, or etching, may be false even where they agree. This model missed our pass mark against published processes (70% of each outcome right, and temperatures within 50 K, better than guessing their median and 75% in order). So did an earlier version, whose cases guided its changes. It ran at its own doses, on flat faces, and is fitted to no case, but wasn't built blind to any. Growth counted, self-limited or not, at any temperature that the paper tried, unless one foreign solid stayed favoured. The figures are rev-vdW-DF2's. Its new cases are too few for a pass. Of 6 processes that grew the metal, it grew it in 3, but all of those are just old cases with one more dose. In 6 that grew an oxide or a nitride, it grew no metal, but nothing else either. For 7 precursors, its temperatures of decomposition were a mean 219 K from the published ones (42% of the absolute temperature; +162 K with its sign), or 120 K (23%; +40 K) if their carbon can become graphite, against 85 K for guessing their median. Many of the published ones are only upper bounds, and one is disputed. On the old cases, which are no test of the changes, it grew the metal in 19 of the 24 that did (RPBE in 4, and rev-vdW-DF2 in 2 if every adsorbate crowds every other), and wrongly in 3 of the 11 that didn't. It was off by 78 K (16%; +58 K) in 18 lowest reported temperatures of growth, against 47 K for guessing, and by 267 K (50%; +255 K) in 8 of decomposition, or 126 K (24%; +37 K) with graphite, against 86 K. Temperatures outside 50 to 650 °C count as those ends, and without graphite 9 of the 15 precursors didn't decompose below 650 °C. Most of the processes that grew the metal burn the ligands of Ru, Rh or Ir, and none confirms the model's growth from a chloride, or of a silicide or an aluminide. The model also missed our pass mark on published processes for Co, Cu, Ni, Pt, W and four nitrides, with no silicide or aluminide among them. They were listed beforehand, but the model was then changed after runs on closely related cycles, and a few weren't calculated. In rev-vdW-DF2 it grew the metal in 13 of 15 that did (7 if every adsorbate crowds every other, and 4 in RPBE), though two of those were only a Cu precursor's own decomposition. The count stayed at 13 until more of nitrogen's steps were added, which made it 14, but that came after these results had been seen, so the gain is no test. It grew the metal in just 2 of 12 more that had been set aside as poorer tests. It grew a conducting nitride in 2 of 10 that did, and only from 450 °C. Of 28 that gave an oxide, another nitride or nothing, it wrongly grew the conductor in 11 (4 with that crowding), and nothing in 14. With O₂ or O₃ as the only co-reactant, all 12 processes of Co, Cu, Ni and W really gave oxides, but it gave the metal in 7. It was off by a mean 122 K (23% of the absolute temperature; +89 K with its sign) in 11 lowest reported temperatures of growth, most of all on the nitrides, against 79 K for guessing their median. In 11 temperatures of decomposition, many only bounds and none on Cu or Ni, it was off by 264 K (51%; +264 K), or 135 K (26%; +84 K) with graphite, against 66 K. Those figures count as 650 °C the 2 that didn't grow below that, and the 7 that didn't decompose (1 with graphite)."], "members": [{"member": "Hf(CH3)2Cp2", "note": "No temperature can be given in r²SCAN+rVV10 and RPBE. With shared crowding, 873 K. The precursor's carbon has no sink in the model's main runs, so any that stays shuts the face, and limits the growth by assumption. A lack of deposition by the precursor alone, or a window's upper end, is therefore no sign that it's stable. In the other limit, if its carbon can also become graphite with no barrier, which may be too easy, the precursor alone first goes on depositing at 575 °C in rev-vdW-DF2. Only bare C atoms and chains become graphite, so any other fragments can jam the face, and delay that by over 100 K.", "rev-vdW-DF2": 848.0, "optB88-vdW": 823.0}, {"member": "Hf(CH3O)(MeCp)2(CH3)", "note": "No temperature can be given in r²SCAN+rVV10 and RPBE. The precursor's carbon has no sink in the model's main runs, so any that stays shuts the face, and limits the growth by assumption. A lack of deposition by the precursor alone, or a window's upper end, is therefore no sign that it's stable. In the other limit, if its carbon can also become graphite with no barrier, which may be too easy, the precursor alone first goes on depositing at 650 °C in rev-vdW-DF2. Only bare C atoms and chains become graphite, so any other fragments can jam the face, and delay that by over 100 K.", "rev-vdW-DF2": 923.0, "optB88-vdW": 898.0}, {"member": "Hf(N(CH3)2)3Cp", "note": "No temperature can be given in RPBE. The precursor's carbon has no sink in the model's main runs, so any that stays shuts the face, and limits the growth by assumption. A lack of deposition by the precursor alone, or a window's upper end, is therefore no sign that it's stable. In the other limit, if its carbon can also become graphite with no barrier, which may be too easy, the precursor alone first goes on depositing at 575 °C in rev-vdW-DF2. Only bare C atoms and chains become graphite, so any other fragments can jam the face, and delay that by over 100 K.", "rev-vdW-DF2": 848.0, "r²SCAN+rVV10": 923.0, "optB88-vdW": 798.0}, {"member": "Hf(N(CH3)2)4", "note": "No temperature can be given in RPBE. With shared crowding, 548 K. Any metal from the precursor by itself grows at this compound face's rates, though it would soon cover the face, so such growth may be false. The precursor's carbon has no sink in the model's main runs, so any that stays shuts the face, and limits the growth by assumption. A lack of deposition by the precursor alone, or a window's upper end, is therefore no sign that it's stable. In the other limit, if its carbon can also become graphite with no barrier, which may be too easy, the precursor alone first goes on depositing at 250 °C in rev-vdW-DF2. Only bare C atoms and chains become graphite, so any other fragments can jam the face, and delay that by over 100 K. Near or below the simulated amounts of N*, DFT's layers rebuild the face or react, so their saturation is unsure, and a real face may go on reacting.", "rev-vdW-DF2": 523.0, "r²SCAN+rVV10": 623.0, "optB88-vdW": 548.0}, {"member": "HfCp2Cl2", "note": "No temperature can be given in r²SCAN+rVV10. With shared crowding, 798 K. The precursor's carbon has no sink in the model's main runs, so any that stays shuts the face, and limits the growth by assumption. A lack of deposition by the precursor alone, or a window's upper end, is therefore no sign that it's stable. In the other limit, if its carbon can also become graphite with no barrier, which may be too easy, the precursor alone first goes on depositing at 575 °C in rev-vdW-DF2. Only bare C atoms and chains become graphite, so any other fragments can jam the face, and delay that by over 100 K.", "rev-vdW-DF2": 848.0, "optB88-vdW": 748.0, "RPBE": 823.0}, {"member": "HfCpCl3", "note": "No temperature can be given in r²SCAN+rVV10 and RPBE. The precursor's carbon has no sink in the model's main runs, so any that stays shuts the face, and limits the growth by assumption. A lack of deposition by the precursor alone, or a window's upper end, is therefore no sign that it's stable. In the other limit, if its carbon can also become graphite with no barrier, which may be too easy, the precursor alone first goes on depositing at 575 °C in rev-vdW-DF2. Only bare C atoms and chains become graphite, so any other fragments can jam the face, and delay that by over 100 K.", "rev-vdW-DF2": 848.0, "optB88-vdW": 798.0}], "agreement": {"margin": 25.0, "all methods but RPBE": {"on_each_member's_sign": {"agree": 6, "disagree": 0}, "on_each_pair's_order": {"agree": 9, "disagree": 0, "too_close_to_tell": 6}}, "all methods": {"on_each_member's_sign": {"agree": 6, "disagree": 0}, "on_each_pair's_order": {"agree": 9, "disagree": 0, "too_close_to_tell": 6}}, "optB88-vdW against rev-vdW-DF2": {"on_each_member's_sign": {"agree": 6, "disagree": 0}, "on_each_pair's_order": {"agree": 9, "disagree": 0, "too_close_to_tell": 6}, "mean_difference": -37.5, "mean_absolute_difference_as_percent_of_the_mean_size": 5.7, "mean_absolute_difference_in_changes_between_members_as_percent_of_their_mean_size": 36.2}, "r²SCAN+rVV10 against rev-vdW-DF2": {"on_each_member's_sign": {"agree": 2, "disagree": 0}, "on_each_pair's_order": {"agree": 1, "disagree": 0}, "mean_difference": 87.5, "mean_absolute_difference_as_percent_of_the_mean_size": 12.8, "mean_absolute_difference_in_changes_between_members_as_percent_of_their_mean_size": 7.7}}}, {"quantity": "the width of the film's window of self-limited growth up to 400 °C, in K (25 for each temperature in it)", "methods_and_checks": ["Our own mean-field simulations of thermal ALD on one face of the film, every 25 °C from 50 to 650 °C, with rate constants from plane-wave DFT: rev-vdW-DF2's structures and vibrations, and each functional's single points. Doses are 10 Pa of the precursor for 2 s and 100 Pa of each co-reactant for 10 s. optB88-vdW is close kin to rev-vdW-DF2, and RPBE has no dispersion, which can give a molecule a false barrier to landing. The model has only the film's own surface and buries free carbon only where a quantity says so, so it can miss the decomposition that ends a real window. It assumes that by-products never return, so that an uphill cycle can run, that a dose of Si or B limits itself, and that just one layer of a compound film can react in a cycle, and mixes freely. It also assumes that H and a co-reactant's own species don't crowd the precursor's, though in DFT's layers they do. Many windows rest on that, so a note gives rev-vdW-DF2's value with shared crowding where it differs. Each cycle has its own list of steps, whose choice can change a carbon-bearing precursor's growth hundreds of times, and decide whether there is any. A full layer can jam, since a step's products need their whole size in it, which can give a false lack of growth. Growth can be very sensitive to those sizes: making one residue 7% smaller cut one cycle's a hundredfold, and giving fragments that differ only in H their own sizes, in place of one, moved some onsets by over 200 K, in several functionals alike. Growth counts as the film's where it's near its composition, the precursor doesn't go on depositing with its residues, and no one foreign solid stays favoured, with over one atom a nm² of its foreign elements on the face, through all the doses (in unlimited growth, the precursor's) of the last cycle, or of most of the last ones where they swing. One usually is after some dose, so a real film may be impure. Growth doesn't count as self-limited where a longer dose of the precursor, or of a co-reactant with Al or Zn, was found to raise the deposit steeply, to several layers. All four functionals put every checked deposition from a halide, a carbonyl or RuO4 too far uphill, by about half of its enthalpy's mean size, so a lack of growth, or etching, may be false even where they agree. This model missed our pass mark against published processes (70% of each outcome right, and temperatures within 50 K, better than guessing their median and 75% in order). So did an earlier version, whose cases guided its changes. It ran at its own doses, on flat faces, and is fitted to no case, but wasn't built blind to any. Growth counted, self-limited or not, at any temperature that the paper tried, unless one foreign solid stayed favoured. The figures are rev-vdW-DF2's. Its new cases are too few for a pass. Of 6 processes that grew the metal, it grew it in 3, but all of those are just old cases with one more dose. In 6 that grew an oxide or a nitride, it grew no metal, but nothing else either. For 7 precursors, its temperatures of decomposition were a mean 219 K from the published ones (42% of the absolute temperature; +162 K with its sign), or 120 K (23%; +40 K) if their carbon can become graphite, against 85 K for guessing their median. Many of the published ones are only upper bounds, and one is disputed. On the old cases, which are no test of the changes, it grew the metal in 19 of the 24 that did (RPBE in 4, and rev-vdW-DF2 in 2 if every adsorbate crowds every other), and wrongly in 3 of the 11 that didn't. It was off by 78 K (16%; +58 K) in 18 lowest reported temperatures of growth, against 47 K for guessing, and by 267 K (50%; +255 K) in 8 of decomposition, or 126 K (24%; +37 K) with graphite, against 86 K. Temperatures outside 50 to 650 °C count as those ends, and without graphite 9 of the 15 precursors didn't decompose below 650 °C. Most of the processes that grew the metal burn the ligands of Ru, Rh or Ir, and none confirms the model's growth from a chloride, or of a silicide or an aluminide. The model also missed our pass mark on published processes for Co, Cu, Ni, Pt, W and four nitrides, with no silicide or aluminide among them. They were listed beforehand, but the model was then changed after runs on closely related cycles, and a few weren't calculated. In rev-vdW-DF2 it grew the metal in 13 of 15 that did (7 if every adsorbate crowds every other, and 4 in RPBE), though two of those were only a Cu precursor's own decomposition. The count stayed at 13 until more of nitrogen's steps were added, which made it 14, but that came after these results had been seen, so the gain is no test. It grew the metal in just 2 of 12 more that had been set aside as poorer tests. It grew a conducting nitride in 2 of 10 that did, and only from 450 °C. Of 28 that gave an oxide, another nitride or nothing, it wrongly grew the conductor in 11 (4 with that crowding), and nothing in 14. With O₂ or O₃ as the only co-reactant, all 12 processes of Co, Cu, Ni and W really gave oxides, but it gave the metal in 7. It was off by a mean 122 K (23% of the absolute temperature; +89 K with its sign) in 11 lowest reported temperatures of growth, most of all on the nitrides, against 79 K for guessing their median. In 11 temperatures of decomposition, many only bounds and none on Cu or Ni, it was off by 264 K (51%; +264 K), or 135 K (26%; +84 K) with graphite, against 66 K. Those figures count as 650 °C the 2 that didn't grow below that, and the 7 that didn't decompose (1 with graphite)."], "members": [{"member": "Hf(CH3)2Cp2", "note": "At 575 °C in rev-vdW-DF2; 525 to 575 °C in optB88-vdW the deposit's ratio of Si to Hf is over an eighth off 1, so some or all of it is another silicide or the metal, though it counts as HfSi. The precursor's carbon has no sink in the model's main runs, so any that stays shuts the face, and limits the growth by assumption. A lack of deposition by the precursor alone, or a window's upper end, is therefore no sign that it's stable. In the other limit, if its carbon can also become graphite with no barrier, which may be too easy, the precursor alone first goes on depositing at 575 °C in rev-vdW-DF2. Only bare C atoms and chains become graphite, so any other fragments can jam the face, and delay that by over 100 K. In rev-vdW-DF2 at 400 °C a dose converts or removes nearly all of the main solid in the one layer within reach, so with a deeper reach it might go on.", "rev-vdW-DF2": 0.0, "r²SCAN+rVV10": 0.0, "optB88-vdW": 0.0, "RPBE": 0.0}, {"member": "Hf(CH3O)(MeCp)2(CH3)", "note": "The precursor's carbon has no sink in the model's main runs, so any that stays shuts the face, and limits the growth by assumption. A lack of deposition by the precursor alone, or a window's upper end, is therefore no sign that it's stable. In the other limit, if its carbon can also become graphite with no barrier, which may be too easy, the precursor alone first goes on depositing at 650 °C in rev-vdW-DF2. Only bare C atoms and chains become graphite, so any other fragments can jam the face, and delay that by over 100 K. ", "rev-vdW-DF2": 0.0, "r²SCAN+rVV10": 0.0, "optB88-vdW": 0.0, "RPBE": 0.0}, {"member": "Hf(N(CH3)2)3Cp", "note": "At 575 °C in rev-vdW-DF2; 550 to 575 °C in optB88-vdW the deposit's ratio of Si to Hf is over an eighth off 1, so some or all of it is another silicide or the metal, though it counts as HfSi. The precursor's carbon has no sink in the model's main runs, so any that stays shuts the face, and limits the growth by assumption. A lack of deposition by the precursor alone, or a window's upper end, is therefore no sign that it's stable. In the other limit, if its carbon can also become graphite with no barrier, which may be too easy, the precursor alone first goes on depositing at 575 °C in rev-vdW-DF2. Only bare C atoms and chains become graphite, so any other fragments can jam the face, and delay that by over 100 K. In rev-vdW-DF2 at 400 °C a dose converts or removes nearly all of the main solid in the one layer within reach, so with a deeper reach it might go on.", "rev-vdW-DF2": 0.0, "r²SCAN+rVV10": 0.0, "optB88-vdW": 0.0, "RPBE": 0.0}, {"member": "Hf(N(CH3)2)4", "note": "At 550 to 600 °C in rev-vdW-DF2; 625 to 650 °C in r²SCAN+rVV10 the deposit's ratio of Si to Hf is over an eighth off 1, so some or all of it is another silicide or the metal, though it counts as HfSi. Any metal from the precursor by itself grows at this compound face's rates, though it would soon cover the face, so such growth may be false. The precursor's carbon has no sink in the model's main runs, so any that stays shuts the face, and limits the growth by assumption. A lack of deposition by the precursor alone, or a window's upper end, is therefore no sign that it's stable. In the other limit, if its carbon can also become graphite with no barrier, which may be too easy, the precursor alone first goes on depositing at 250 °C in rev-vdW-DF2. Only bare C atoms and chains become graphite, so any other fragments can jam the face, and delay that by over 100 K. Growth counts as self-limited at 475 to 600 °C in optB88-vdW, though it's unlimited at a lower temperature. Only thresholds tell the two apart, so it may still rise in step with the dose. Near or below the simulated amounts of N*, DFT's layers rebuild the face or react, so their saturation is unsure, and a real face may go on reacting.", "rev-vdW-DF2": 0.0, "r²SCAN+rVV10": 0.0, "optB88-vdW": 0.0, "RPBE": 0.0}, {"member": "HfBr4", "rev-vdW-DF2": 0.0, "r²SCAN+rVV10": 0.0, "optB88-vdW": 0.0, "RPBE": 0.0}, {"member": "HfCl4", "rev-vdW-DF2": 0.0, "r²SCAN+rVV10": 0.0, "optB88-vdW": 0.0, "RPBE": 0.0}, {"member": "HfCp2Cl2", "note": "The precursor's carbon has no sink in the model's main runs, so any that stays shuts the face, and limits the growth by assumption. A lack of deposition by the precursor alone, or a window's upper end, is therefore no sign that it's stable. In the other limit, if its carbon can also become graphite with no barrier, which may be too easy, the precursor alone first goes on depositing at 575 °C in rev-vdW-DF2. Only bare C atoms and chains become graphite, so any other fragments can jam the face, and delay that by over 100 K. ", "rev-vdW-DF2": 0.0, "r²SCAN+rVV10": 0.0, "optB88-vdW": 0.0, "RPBE": 0.0}, {"member": "HfCpCl3", "note": "At 575 °C in r²SCAN+rVV10 the deposit's ratio of Si to Hf is over an eighth off 1, so some or all of it is another silicide or the metal, though it counts as HfSi. The precursor's carbon has no sink in the model's main runs, so any that stays shuts the face, and limits the growth by assumption. A lack of deposition by the precursor alone, or a window's upper end, is therefore no sign that it's stable. In the other limit, if its carbon can also become graphite with no barrier, which may be too easy, the precursor alone first goes on depositing at 575 °C in rev-vdW-DF2. Only bare C atoms and chains become graphite, so any other fragments can jam the face, and delay that by over 100 K. ", "rev-vdW-DF2": 0.0, "r²SCAN+rVV10": 0.0, "optB88-vdW": 0.0, "RPBE": 0.0}, {"member": "HfF4", "note": "In rev-vdW-DF2 HfF4's dose is over 10,000 times its vapour pressure at 50 to 225 °C, so it would probably just condense there. The model doesn't let it, so any growth there may be false.", "rev-vdW-DF2": 0.0, "r²SCAN+rVV10": 0.0, "optB88-vdW": 0.0, "RPBE": 0.0}, {"member": "HfI4", "note": "At 525 to 575 °C in rev-vdW-DF2; 525 to 575 °C in optB88-vdW; 650 °C in RPBE the deposit's ratio of Si to Hf is over an eighth off 1, so some or all of it is another silicide or the metal, though it counts as HfSi. Whether the film grows up to 400 °C in rev-vdW-DF2 is reversed if a metal atom can join or leave the film with one halogen, as at a kink. In rev-vdW-DF2 at 400 °C a dose converts or removes nearly all of the main solid in the one layer within reach, so with a deeper reach it might go on.", "rev-vdW-DF2": 0.0, "r²SCAN+rVV10": 0.0, "optB88-vdW": 0.0, "RPBE": 0.0}], "agreement": {"margin": 25.0, "all methods but RPBE": {"on_each_member's_sign": {"agree": 0, "disagree": 0, "too_close_to_tell": 10}, "on_each_pair's_order": {"agree": 0, "disagree": 0, "too_close_to_tell": 45}}, "all methods": {"on_each_member's_sign": {"agree": 0, "disagree": 0, "too_close_to_tell": 10}, "on_each_pair's_order": {"agree": 0, "disagree": 0, "too_close_to_tell": 45}}, "r²SCAN+rVV10 against rev-vdW-DF2": {"on_each_member's_sign": {"agree": 0, "disagree": 0, "too_close_to_tell": 10}, "on_each_pair's_order": {"agree": 0, "disagree": 0, "too_close_to_tell": 45}, "mean_difference": 0.0, "mean_absolute_difference_as_percent_of_the_mean_size": null, "mean_absolute_difference_in_changes_between_members_as_percent_of_their_mean_size": null}, "optB88-vdW against rev-vdW-DF2": {"on_each_member's_sign": {"agree": 0, "disagree": 0, "too_close_to_tell": 10}, "on_each_pair's_order": {"agree": 0, "disagree": 0, "too_close_to_tell": 45}, "mean_difference": 0.0, "mean_absolute_difference_as_percent_of_the_mean_size": null, "mean_absolute_difference_in_changes_between_members_as_percent_of_their_mean_size": null}, "RPBE against rev-vdW-DF2": {"on_each_member's_sign": {"agree": 0, "disagree": 0, "too_close_to_tell": 10}, "on_each_pair's_order": {"agree": 0, "disagree": 0, "too_close_to_tell": 45}, "mean_difference": 0.0, "mean_absolute_difference_as_percent_of_the_mean_size": null, "mean_absolute_difference_in_changes_between_members_as_percent_of_their_mean_size": null}}}]}